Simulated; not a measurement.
{"series": "Pairs of Sr on a site of Hf with a defect on a site of O in polar orthorhombic HfO2, at the charge -1", "what_changes": "the partner", "about": "These values are gathered from the members' own records, and the series may have further members that aren't given here. A pair of members is compared in the methods that have both. The methods disagree on it if two put it in opposite orders, each by more than any stated margin, and it's otherwise too close to tell if one is within that margin. Signs are counted likewise. A percentage is null where the mean size is within the margin. Agreement between methods doesn't show that they're right.", "quantities": [{"quantity": "the relaxation volume with the Fermi level tied to the valence band's edge, in Å³", "methods_and_checks": ["Plane-wave PAW DFT, from supercells' stresses, with each method on its own lattice. Against measurements, and as a share of their mean size, HSE06 missed the volumes of 12 dopants in Si, Ge, GaAs and diamond by 20% on average, the pressure shifts of 16 levels in Si, Ge, GaAs and InP by 19%, and the traceless dipoles of 6 defects in Si and diamond by 26%, with every clear sign right. Most of those levels' shifts are largely the band's own. No other host was checked, and so no oxide or nitride."], "members": [{"member": "C on a site of O", "HSE06": 16.8, "DD-r²SCAN": 16.6, "r²SCAN": 16.8}, {"member": "F on a site of O", "HSE06": 13.3, "DD-r²SCAN": 13.1, "r²SCAN": 13.3}, {"member": "N on a site of O", "HSE06": 13.8, "DD-r²SCAN": 13.6, "r²SCAN": 13.9}, {"member": "a vacancy of O", "HSE06": 9.4, "DD-r²SCAN": 9.4, "r²SCAN": 9.4}], "agreement": {"margin": 0.7, "all methods": {"on_each_member's_sign": {"agree": 4, "disagree": 0}, "on_each_pair's_order": {"agree": 5, "disagree": 0, "too_close_to_tell": 1}}, "DD-r²SCAN against HSE06": {"on_each_member's_sign": {"agree": 4, "disagree": 0}, "on_each_pair's_order": {"agree": 5, "disagree": 0, "too_close_to_tell": 1}, "mean_difference": -0.15, "mean_absolute_difference_as_percent_of_the_mean_size": 1.1, "mean_absolute_difference_in_changes_between_members_as_percent_of_their_mean_size": 2.6}, "r²SCAN against HSE06": {"on_each_member's_sign": {"agree": 4, "disagree": 0}, "on_each_pair's_order": {"agree": 5, "disagree": 0, "too_close_to_tell": 1}, "mean_difference": 0.025, "mean_absolute_difference_as_percent_of_the_mean_size": 0.2, "mean_absolute_difference_in_changes_between_members_as_percent_of_their_mean_size": 1.3}}}]}